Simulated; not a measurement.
{"property": "ideal shear strength", "host": "TaN", "host_structure": "ε-phase", "load": "shear on (0 1 -1 0) along [0 0 0 1]", "series": ["Ideal strengths of ε-phase TaN", "The ideal strength of ε-phase crystals in shear on (0 1 -1 0) along [0 0 0 1]"], "definition": "The crystal's (0 1 -1 0) planes, whose normal is z, are sheared evenly towards [0 0 0 1], which is x, with its atoms and the other five stresses relaxed. The ideal strength is the first peak of the true stress against the engineering strain, along a path that keeps the cell's periodicity and the symmetry that the load leaves. It is an upper bound for a crystal with no defects, and real ones usually fail far below it.", "method": "r²SCAN, PBEsol and RPBE each relaxed the crystal and followed its own path, in VASP 6.6.1 (a patched build), in a cell of 6 atoms with 1,944 k-points and Methfessel–Paxton smearing of 0.2 eV. All values are from plane waves to 600 eV and the PAW datasets Ta_sv_GW and N_GW_new. Stresses were corrected for the basis's Pulay stress. An optimiser of ours relaxed whatever the load's symmetry leaves free, until what was left should change the stress by about 1% or 0.02 GPa, though a point, even the peak, can be some 6% high where the crystal is about to give way. The highest point was then nudged, within that symmetry, and relaxed again more tightly. A fall of under 2% or 0.12 GPa isn't counted as a peak. The peak is the highest calculated point, so its strain can be off by half a step, and its stress can be about 2% low. The runs had no spin, and at the highest stress a start from parallel moments found no lower state. r²SCAN's path was tested near its highest stress, and further back if it was unstable there. The test took the phonons by finite displacements (Phonopy), at the 2 wavevectors of a supercell of 12 atoms with 280 k-points, and long waves in every direction from the elastic constants under that stress. It misses instabilities at other wavevectors, and any that has healed by that strain. Wavevectors are in the conventional cell's reciprocal vectors. There is no spin–orbit coupling, zero-point motion or temperature.", "known_errors": "On the cases calculated so far, the main method missed its check against published measurements, most of them taken from abstracts or at second hand: a crystal's lowest limit in shear differed from the stress at an indenter's first pop-in by 38% (1.9 GPa) at the median of 22 crystals, and was the higher in 12, and the order was right in 83% of the pairs whose measurements differ by over 30%. In a sample of cases, a finer k-mesh with less smearing moved most peaks by under 1%, but several metals' by up to 7%. Where a curve pauses, the mesh can also decide whether that pause counts as the first peak, and so change the value severalfold. Single points in a second code, our DFT code, on the same structures gave most peak stresses within 2%, and all over 1 GPa within 6%. A metal's first slope is less certain than its peak. ", "peak_stress_GPa": {"r2SCAN": 32.0, "PBEsol": 31.6, "RPBE": 27.7}, "agreement": "The methods span 4.3 GPa, or 14% of their mean size.", "strain_at_the_peak_percent": {"r2SCAN": 24.5, "PBEsol": 24.5, "RPBE": 24.5}, "how_the_path_ends": {"r2SCAN, PBEsol and RPBE": "The stress passes through a smooth peak."}, "earlier_instability": "In r²SCAN the path becomes unstable at very roughly 17.7% strain and 28.8 GPa, which is 90% of its highest stress, by a long elastic wave that runs along about (0, -1, 0) in x, y and z and moves the atoms along (-0.8, 0, -0.6). The tests place it only between 28.6 and 31.0 GPa. Beyond that the crystal would leave this path. It may fail there, or turn into a less symmetric form that carries more, which wasn't followed.", "peak_stress_over_modulus_under_this_load_r2SCAN": 0.157, "unstrained_crystal": {"space_group": "P-62m (189)", "conventional_cell_to_which_the_indices_refer": {"r2SCAN": {"a_ang": 5.201, "c_ang": 2.909, "gamma": 120.0}, "PBEsol": {"a_ang": 5.182, "c_ang": 2.896, "gamma": 120.0}, "RPBE": {"a_ang": 5.252, "c_ang": 2.936, "gamma": 120.0}}, "modulus_under_this_load_from_the_elastic_constants_r2SCAN_GPa": 204, "the_same_from_a_parabola_through_the_path's_first_three_points_r2SCAN_GPa": 204, "structure_r2SCAN": {"cell_ang": [[0.0, 5.201, 0.0], [0.0, -2.6, 4.504], [2.909, 0.0, 0.0]], "atoms_ang": ["Ta 0.000 0.000 0.000", "Ta 1.455 0.000 3.003", "Ta 1.455 2.600 1.501", "N 0.000 2.041 0.000", "N 0.000 -1.020 1.768", "N 0.000 1.580 2.737"]}}, "path_r2SCAN": {"columns": ["strain_percent", "stress_GPa", "energy_meV_per_atom", "volume_change_percent", "strain_along_z_percent", "the_Ta–N_bond_that_stretches_most_ang"], "rows": ["0.0 | 0.0 | 0.0 | 0.0 | 0.0 | 2.164", "1.4 | 2.85 | 1.4 | 0.0 | 0.0 | 2.179", "3.5 | 7.07 | 8.8 | 0.1 | 0.1 | 2.202", "7.0 | 13.8 | 34.7 | 0.4 | 0.4 | 2.244", "10.5 | 19.8 | 76.4 | 0.9 | 0.8 | 2.291", "14.0 | 24.8 | 131.6 | 1.6 | 1.4 | 2.343", "17.5 | 28.6 | 197.7 | 2.4 | 2.2 | 2.4", "21.0 | 31.0 | 271.2 | 3.3 | 3.1 | 2.463", "24.5 | 32.0 | 348.9 | 4.3 | 4.2 | 2.533", "28.0 | 31.6 | 426.6 | 5.3 | 5.3 | 2.604", "31.5 | 29.0 | 501.6 | 6.1 | 6.5 | 2.708"]}, "tests_of_stability_r2SCAN": {"columns": ["strain_percent", "lowest_phonon", "stiffness_of_the_softest_long_wave_GPa"], "rows": ["14.0 | 3.74 THz at Γ | 126.1", "17.5 | 3.12 THz at Γ | 87.0", "21.0 | 0.78 THz at Γ | -1339.7"]}, "path_PBEsol_strain_percent_and_stress_GPa": "0.0 0.0; 1.4 2.84; 3.5 7.07; 7.0 13.8; 10.5 19.8; 14.0 24.8; 17.5 28.6; 21.0 30.9; 24.5 31.6; 28.0 31.0", "path_RPBE_strain_percent_and_stress_GPa": "0.0 0.0; 1.4 2.51; 3.5 6.23; 7.0 12.1; 10.5 17.4; 14.0 21.8; 17.5 25.1; 21.0 27.1; 24.5 27.7; 28.0 27.2; 31.5 25.5", "at_the_highest_stress_r2SCAN": {"space_group": "C2 (5)", "stresses_xx_yy_zz_yz_xz_xy_GPa_tension_positive": [0.01, -0.02, 0.02, 0.0, 32.0, 0.0], "bonds_in_the_cell_with_their_lengths_unstrained_and_here_ang": ["2 Ta–N: 2.16 to 2.53", "2 Ta–N: 2.16 to 2.39", "2 Ta–N: 2.04 to 2.09", "2 Ta–N: 2.16 to 2.18", "1 Ta–N: 2.04 to 2.01", "2 Ta–N: 2.16 to 2.11", "2 Ta–N: 2.16 to 2.07", "2 Ta–N: 2.16 to 2.02"], "structure": {"cell_ang": [[0.0, 5.164, 0.0], [1.104, -2.582, 4.694], [2.932, 0.0, 0.0]], "atoms_ang": ["Ta 0.000 -0.018 0.000", "Ta 2.168 0.022 3.095", "Ta 1.867 2.604 1.599", "N 0.000 1.994 0.000", "N 0.452 -1.010 1.783", "N 0.652 1.572 2.911"]}}, "run_times": ["r²SCAN relaxation of the crystal, in VASP (6 atoms): 400 s on 32 vCPUs (Intel Xeon).", "r²SCAN relaxations along the path, in VASP, 2 runs (6 atoms): 1,147 to 1,227 s each on 32 vCPUs (AMD EPYC, Intel Xeon).", "r²SCAN single point at the peak, and a trial of moments, in VASP (6 atoms): 382 s on 32 vCPUs (AMD EPYC).", "r²SCAN phonons and stiffness of the unstrained crystal, in VASP (36 atoms): 3,948 s on 32 vCPUs (Intel Xeon).", "r²SCAN phonons and stiffness of the strained crystal, in VASP, 3 runs (12 atoms): 3,563 to 5,505 s each on 32 vCPUs (AMD EPYC, Intel Xeon).", "PBEsol relaxation of the crystal, in VASP (6 atoms): 101 s on 32 vCPUs (AMD EPYC).", "PBEsol relaxations along the path, in VASP (6 atoms): 1,091 s on 32 vCPUs (Intel Xeon).", "RPBE relaxation of the crystal, in VASP (6 atoms): 130 s on 32 vCPUs (AMD EPYC).", "RPBE relaxations along the path, in VASP (6 atoms): 1,393 s on 32 vCPUs (AMD EPYC)."]}